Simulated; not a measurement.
{"property": "local vibrational modes of a defect", "host": "monoclinic HfO₂", "formula": "HfO2", "defect": "Si on a site of Hf paired with an interstitial O", "symbol": "Si_Hf–O_i", "charge": "0", "space_group_of_the_host": "P2_1/c", "series": ["Local modes of an interstitial O paired with another defect, in monoclinic HfO₂", "Local modes of Si_Hf–O_i in monoclinic HfO₂, by charge", "Local modes of Si_Hf–O_i(0) across hosts"], "method": "Every value is calculated by DFT, and not measured, in the plane-wave PAW program VASP 6.6.1, and is in the meta-GGA r²SCAN unless it's under another method's name. The cell has 96 sites, on the lattice of r²SCAN in our DFT code, with one mean-value k-point, a cutoff of 500 eV and the PAW files Hf_sv_GW, O_GW_new and Si. Each run began with a rough one in PBEsol. The form and spin that it starts from were the lowest at this charge in HSE06, in a search of many sites, shapes and spins in our DFT code, on an earlier build, in which this charge is stable for some Fermi levels. That leaves out states whose carrier spreads into the host's bands. Such a search misses a lower form in about 4% of cases. r²SCAN relaxed that start, and moved each light atom (O#1 and Si#2) by ±0.02 Å along three axes. The other force constants began as the perfect supercell's in r²SCAN, with guessed springs for new bonds. Those that a local mode needs were then calculated, by further moves along it, until at least 95% of it lay along calculated moves. That analysis is by our own code. To compare methods, the screened hybrid HSE06 and the GGAs PBEsol and RPBE were each set to relax the defect in that cell, and to move it there along the highest of those modes, up to three (only the highest of a degenerate set), allowing for a small change in their shape. All keep that one lattice. Each method's own would change its values. There is no dispersion term, spin–orbit coupling, temperature or zero-point expansion of the lattice.", "lab_check": "For modes of heavier atoms, r²SCAN passed a check against 45 measured lines in semiconductors, with none in an oxide. It found no mode for one. Its harmonic values of the rest were 2.0% off on average and 9% at worst, and its changes between defects in one host were 8% off, with the right sign in 269 of the 270 that were over 3%. HSE06 was about 2% off, and PBEsol and RPBE 3 to 4% too low. Over both H and heavier atoms, 45 isotope shifts were 4.6% off. Most of the measured lines were read in abstracts, reviews and tables, and no mode in a gap of the host's bands was among them.", "known_error": "In 95 defects in oxides, nitrides and other crystals with wide gaps, a cell of about twice this size changed local modes by 0.5% on average and 2.6% at most, but for one that relaxed otherwise. A 2×2×2 k-mesh changed those of about 120 defects by 0.2% on average and 3% at most. Harder PAW files at 950 eV changed 115 defects' modes by 0.5% on average and 7% at most. Moving every atom changed three defects' by at most 0.2%. A mode near a band's edge can count as local in one cell and not in another, and one can be missed if it's weakly localised, above all in a gap, or if it lies mostly on a displaced neighbour. Under 1,000 cm⁻¹ HSE06's values, which come from its forces, are now and then rough. ", "definitions": "A local mode here lies outside the perfect crystal's phonon bands (over 1% above their top, or in a gap and 2.5% clear of them), and has at least 30% of its kinetic energy on the light atoms and their neighbours. The defect's other atoms may have modes of their own, which are given apart, and only where they were calculated and lie over 2% above the bands. The point group is that of the atoms within about 3 Å of the defect, to 0.05 Å. Modes that it makes degenerate are given as one, at their mean, since the cell's shape and its k-points can split them, and can lower the point group too. Wavenumbers are harmonic unless they're called anharmonic, and are for each element's commonest isotope. Whether a mode shows in infrared absorption or Raman scattering isn't calculated. A light atom's force constants and own wavenumbers are with every other atom held, along its three principal axes, and aren't lines of a spectrum. Its quartiles are those of the wavenumbers among which its kinetic energy along that axis is shared once all atoms move. Inside the host's bands these are rough, since they rest mostly on the perfect crystal's force constants, and are no sharp lines. A small v is a vacancy.", "structure_in_r²SCAN": {"shape": "One Si lies 0.48 Å from a 7-fold site of Hf, with 5 O at 1.68 to 1.83 Å. One O lies 0.94 Å from a 4-fold site of O, with 1 O at 1.44 Å, 1 Si at 1.83 Å and 2 Hf at 2.32 to 2.73 Å. Those two atoms are 1.83 Å apart. Of the host's other atoms, these have drawn apart: Hf–O from 2.25 to 2.98 Å.", "point_group": "C1", "atoms_Å": {"O#1": "0.000 0.000 0.000", "Si#2": "0.898 0.838 1.358", "O#3": "0.188 -1.423 0.053", "O#4": "1.620 2.045 0.445", "O#5": "1.392 1.284 2.945", "O#6": "2.143 -0.389 1.419", "O#7": "-0.669 1.623 1.885", "Hf#8": "-1.254 0.283 -1.926", "Hf#9": "-1.671 -2.001 0.794"}, "largest_force_left_eV/Å": 0.006}, "electrons_in_r²SCAN": {"net_spin_μB": 0, "least_gap_within_one_spin_at_the_k_point_eV": 4.67, "energies_of_other_net_spins_above_it_unrelaxed_eV": {"2 μB": 4.6}}, "top_of_the_host's_phonon_bands_in_r²SCAN": "820 cm⁻¹, from the force constants of a perfect cell of 144 sites. Those lack the long-range field of the longest longitudinal optical waves, which may lie higher, or in a gap. Without that field a gap among the optical bands can also close, and a mode in it then isn't listed.", "local_modes": [{"r²SCAN_wavenumber_cm⁻¹": 981, "degeneracy": 1, "lies": "20% above the host's phonon bands", "motion": "It mainly stretches O#3–O#1.", "shares_of_its_kinetic_energy": {"O#3": 0.52, "O#1": 0.46}, "moves_for_a_longest_of_1": {"O#1": "-0.08 0.94 0.04", "O#3": "0.15 -0.98 -0.11", "O#4": "-0.04 -0.05 0.02"}, "changes_of_bonds_with_those_moves": {"O#1–O#3": 1.92, "O#1–Si#2": -0.44, "O#1–Hf#8": -0.12, "O#1–Hf#9": 0.63}, "isotopes_in_r²SCAN": [{"change": "¹⁸O in place of ¹⁶O at O#1", "wavenumber_cm⁻¹": 956, "shift_cm⁻¹": -25.2}, {"change": "¹⁸O in place of ¹⁶O at O#3", "wavenumber_cm⁻¹": 952, "shift_cm⁻¹": -28.6}], "by_method_cm⁻¹": {"r²SCAN": 981, "HSE06": 1087, "PBEsol": 947, "RPBE": 936}, "methods'_range_as_%_of_their_mean": 15.4}, {"r²SCAN_wavenumber_cm⁻¹": 839, "degeneracy": 1, "lies": "2% above the host's phonon bands, but so near them that the longest longitudinal optical waves, which the cell lacks, may reach it", "motion": "It mainly stretches O#4–Si#2.", "shares_of_its_kinetic_energy": {"O#4": 0.6, "Si#2": 0.17}, "moves_for_a_longest_of_1": {"O#1": "-0.04 0.03 -0.06", "Si#2": "-0.17 -0.30 0.22", "O#3": "0.01 -0.06 -0.02", "O#4": "0.42 0.71 -0.56", "O#5": "0.00 0.09 0.14", "O#6": "0.12 -0.12 -0.03", "O#7": "-0.06 0.08 -0.01"}, "changes_of_bonds_with_those_moves": {"O#1–O#3": 0.1, "Si#2–O#4": 1.4}, "isotopes_in_r²SCAN": [{"change": "³⁰Si in place of ²⁸Si at Si#2", "wavenumber_cm⁻¹": 835, "shift_cm⁻¹": -4.5}, {"change": "¹⁸O in place of ¹⁶O at O#4", "no_value": "It then mixes with other modes, or no longer counts as local."}], "by_method_cm⁻¹": {"r²SCAN": 839, "HSE06": 851, "PBEsol": 807, "RPBE": 807}, "methods'_range_as_%_of_their_mean": 5.3}], "light_atoms_in_r²SCAN": [{"atom": "O#1", "neighbours_Å": {"O#3": 1.436, "Si#2": 1.831, "Hf#8": 2.315, "Hf#9": 2.725}, "principal_axes": [{"axis": "-0.09 0.99 0.06", "force_constant_eV/Å²": 32.3, "own_wavenumber_cm⁻¹": 740, "quartiles_cm⁻¹": [380, 610, 980]}, {"axis": "-0.59 0.00 -0.81", "force_constant_eV/Å²": 14.7, "own_wavenumber_cm⁻¹": 500, "quartiles_cm⁻¹": [430, 490, 570]}, {"axis": "0.80 0.11 -0.59", "force_constant_eV/Å²": 4.34, "own_wavenumber_cm⁻¹": 272, "quartiles_cm⁻¹": [200, 220, 320]}]}, {"atom": "Si#2", "neighbours_Å": {"O#4": 1.677, "O#5": 1.721, "O#6": 1.749, "O#7": 1.831, "O#1": 1.831}, "principal_axes": [{"axis": "0.19 -0.23 0.95", "force_constant_eV/Å²": 33.4, "own_wavenumber_cm⁻¹": 570, "quartiles_cm⁻¹": [360, 520, 730]}, {"axis": "0.31 0.94 0.16", "force_constant_eV/Å²": 28.9, "own_wavenumber_cm⁻¹": 530, "quartiles_cm⁻¹": [380, 480, 610]}, {"axis": "0.93 -0.26 -0.25", "force_constant_eV/Å²": 23.5, "own_wavenumber_cm⁻¹": 478, "quartiles_cm⁻¹": [370, 450, 550]}]}], "bonds_by_method_Å": {"O#1–O#3": {"r²SCAN": 1.436, "HSE06": 1.407, "PBEsol": 1.435, "RPBE": 1.447}, "mean from Si#2 to O#4 and O#5": {"r²SCAN": 1.699, "HSE06": 1.696, "PBEsol": 1.711, "RPBE": 1.713}}, "host_crystal": {"primitive_cell_Å": ["5.1136 0.0000 -0.0068", "0.0000 5.1816 0.0000", "-0.8647 0.0000 5.2237"], "supercell_matrices": {"96 sites": [[0, 0, -2], [2, 0, 1], [-1, -2, 0]]}}, "run_times": ["r²SCAN relaxation, force constants and local modes, in VASP, in the small cell (97 atoms): 2,854 s on 32 vCPUs (Intel Xeon).", "HSE06 relaxation and displacements, in VASP, in the small cell (97 atoms): 4,415 s on 32 vCPUs (Intel Xeon).", "PBEsol relaxation and displacements, in VASP, in the small cell (97 atoms): 1,704 s on 16 vCPUs (AMD EPYC).", "RPBE relaxation and displacements, in VASP, in the small cell (97 atoms): 1,057 s on 16 vCPUs (AMD EPYC).", "r²SCAN single point at another spin, in VASP, in the small cell (97 atoms): 200 s on 32 vCPUs (AMD EPYC)."]}